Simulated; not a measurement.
{"series": "Pairs of Y on a site of Hf with a defect on a site of O in polar orthorhombic HfO2, at the charge 0", "what_changes": "the partner", "about": "These values are gathered from the members' own records, and the series may have further members that aren't given here. A pair of members is compared in the methods that have both. The methods disagree on it if two put it in opposite orders, each by more than any stated margin, and it's otherwise too close to tell if one is within that margin. Signs are counted likewise. A percentage is null where the mean size is within the margin. Agreement between methods doesn't show that they're right.", "quantities": [{"quantity": "the relaxation volume, in Å³", "methods_and_checks": ["Plane-wave PAW DFT, from supercells' stresses, with each method on its own lattice. Against measurements, and as a share of their mean size, HSE06 missed the volumes of 12 dopants in Si, Ge, GaAs and diamond by 20% on average, the pressure shifts of 16 levels in Si, Ge, GaAs and InP by 19%, and the traceless dipoles of 6 defects in Si and diamond by 26%, with every clear sign right. Most of those levels' shifts are largely the band's own. No other host was checked, and so no oxide or nitride."], "members": [{"member": "C on a site of O", "HSE06": 9.9, "DD-r²SCAN": 9.6, "r²SCAN": 9.6}, {"member": "F on a site of O", "HSE06": 6.6, "DD-r²SCAN": 6.6, "r²SCAN": 6.8}, {"member": "N on a site of O", "HSE06": 10.4, "DD-r²SCAN": 10.5, "r²SCAN": 10.7}, {"member": "a vacancy of O", "HSE06": 4.2, "DD-r²SCAN": 4.3, "r²SCAN": 4.3}], "agreement": {"margin": 0.7, "all methods": {"on_each_member's_sign": {"agree": 4, "disagree": 0}, "on_each_pair's_order": {"agree": 5, "disagree": 0, "too_close_to_tell": 1}}, "DD-r²SCAN against HSE06": {"on_each_member's_sign": {"agree": 4, "disagree": 0}, "on_each_pair's_order": {"agree": 5, "disagree": 0, "too_close_to_tell": 1}, "mean_difference": -0.025, "mean_absolute_difference_as_percent_of_the_mean_size": 1.6, "mean_absolute_difference_in_changes_between_members_as_percent_of_their_mean_size": 5.9}, "r²SCAN against HSE06": {"on_each_member's_sign": {"agree": 4, "disagree": 0}, "on_each_pair's_order": {"agree": 5, "disagree": 0, "too_close_to_tell": 1}, "mean_difference": 0.075, "mean_absolute_difference_as_percent_of_the_mean_size": 2.9, "mean_absolute_difference_in_changes_between_members_as_percent_of_their_mean_size": 8.7}}}]}